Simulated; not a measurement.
{"reaction": "SiHCl2OH + H2O → SiCl2(OH)2 + H2", "what": "Protolysis in the gas: the OH of H2O takes the place of H on Si, and that leaves with its H.", "about": "One reaction of two uncharged molecules in the gas. The first is a precursor for atomic layer or chemical vapour deposition, a fragment of one or the product of its earlier exchanges, and the other a co-reactant, etchant, by-product or radical that it may meet. Such reactions run where doses overlap, and are only analogues of those on a surface. The reaction was listed by rule, so the same pair may react faster in another way, and its molecules may never have been made. Each is taken as a monomer, though some, such as BH3 and many of Al's, dimerise. Formulas show which atoms are joined, and no multiple bonds.", "method": {"program": "PySCF 2.15.1, in Gaussian basis sets with density fitting. Elements beyond Kr have scalar-relativistic core potentials, and lighter ones no relativity.", "search": "The learned potential OrbMol-v2 searched each molecule's shapes, conformers and spins. It sought the path from random guesses with the bonds half made, and by drawing the free molecules together, and followed each saddle down on both sides. Isomers of one complex are taken to interconvert freely.", "structures": "The lowest few forms of each molecule and the lowest path's saddles were relaxed in ωB97X-D3(BJ), in def2-TZVP with def2-SVP on C and H. So were that path's intermediates, and the reactants' complex and the deepest one where the potential binds them by over 34 kJ/mol, in one whole spin. That functional also gave the harmonic vibrations (by finite differences), the dipoles, the Mayer bond orders and the Hirshfeld charges, whose free atoms are spherical, spin-restricted Hartree–Fock ones.", "energies": "Single points on those structures in def2-TZVPD, with no counterpoise correction. ωB97M-V is the main method, and each molecule has the spin that is lowest in it. Open shells are unrestricted, and so is a singlet saddle, pair's complex or molecule with a partly filled d shell, where ωB97X-D3(BJ) finds that lower. Those states were tested for stability only in that functional, from which the others start. The d⁰ molecules of Cr, Ru and Os were tested too, unless a doubt says otherwise, but are taken as open shells only where all four functionals prefer that by 8 kJ/mol or more, since exact exchange favours it. Other singlet molecules are restricted and untested. r²SCAN has no exact exchange, and usually puts barriers too low. Spin–orbit coupling is left out, but for the levels of free O, OH and halogen atoms, which are from separate first-order PBE0 runs in our DFT code.", "CCSD(T)": "On restricted Hartree–Fock orbitals with a frozen core, in def2-TZVPP, plus MP2's change on going to def2-QZVPP. It isn't extrapolated to a complete basis. Transition metals' outer s and p shells, and the d shells of Ga to Br and In to I, are correlated in these valence bases with no counterpoise correction, which overbinds their saddles and complexes (by up to 26 kJ/mol, or 39%, in a few tests in MP2).", "thermal_terms": "Ideal gases at 1 bar, of rigid rotors with unscaled harmonic vibrations, each in one conformer. The entropy of modes under about 100 cm⁻¹ is damped by Grimme's formula. All the methods share these terms.", "rates": "Transition-state theory from the free reactants over each saddle, with Eckart's tunnelling. That is in series with their meeting, as hard spheres 5 Å across, and with the products' parting, by detailed balance with such a meeting (or for a single product, with its falling apart at kT/h). They're forward rates, in the limit of high pressure, with any complex in a steady state. An error of 10 kJ/mol changes one eightfold at 300 °C. The shared entropies' error can be tenfold too, and isn't in the spread."}, "known_errors": ["Against measurements on small molecules, ωB97M-V missed three of our five marks. Its reaction enthalpies are off by 7 kJ/mol on average (8%) in 27 cases with no transition metal, which passed, and by 20 (24%) in 14 with one, which missed. Its 16 rates of abstraction are off threefold on average, which passed. Its 12 other rates are off twentyfold, and their changes between like cases by 106%, which missed. The worst are its only two of transition metals: Ti(NMe2)4 with NH3 is ten million times too slow, for no known reason, and Fe(CO)4 with H2, which changes spin, 20,000 times too fast. Its 20 activation energies are off by 7 kJ/mol (42%), which missed. In that order CCSD(T), which lacks that Ti case, is off by 6%, 16%, elevenfold, eightfold and 21%. Four more cases have no calculated rate. Nearly all the rates are of silanes and germanes, and none is of Mo, W, Ru, Rh or Ir, nor of an exchange between centres, a silylation, an addition to an oxo or a transfer of O.", "In 47 random cases with a rate, most of them small, a separate search from other random starts gave one over ten times higher in 1 (2%), by 300,000 times, and over ten times lower in 2.", "DFT refines only the potential's lowest saddle for a stage, unless that fails. "], "molecules": {"SiHCl2OH": {"spin": "singlet", "reacting_bonds": ["Si–H 1.47 Å, order 0.95"], "charges_e": ["Si +0.41"], "dipole_D": 1.05, "symmetry_number": 1}, "H2O": {"spin": "singlet", "reacting_bonds": ["H–O 0.96 Å, order 1.00"], "dipole_D": 2.05, "symmetry_number": 2}, "SiCl2(OH)2": {"spin": "singlet", "reacting_bonds": ["Si–O 1.62 Å, order 1.32"], "charges_e": ["Si +0.47"], "dipole_D": 0.47, "symmetry_number": 2}, "H2": {"spin": "singlet", "reacting_bonds": ["H–H 0.76 Å, order 1.00"], "dipole_D": 0.0, "symmetry_number": 2}}, "reaction_enthalpy_at_298_K_kJ_mol": {"ωB97M-V": -100.1, "PW6B95-D3(BJ)": -98.5, "PBE0-D3(BJ)": -92.9, "r²SCAN-D4": -106.6, "CCSD(T)": -99.1, "range": "13.7 kJ/mol, 14% of their mean size", "signs": "agree"}, "of_which_zero_point_kJ_mol": -15.1, "reaction_entropy_at_298_K_J_mol_K": -28.5, "ωB97M-V_reaction_free_energy_at_1_bar_kJ_mol": {"100 °C": -89.4, "200 °C": -86.9, "300 °C": -84.8, "400 °C": -82.8}, "paths": [{"whole_spin": "singlet", "tries": 264, "path": "The lowest found. A lower one may exist.", "stages": [{"saddle_between": "the reactants' complex and the products' complex, by descents in DFT", "imaginary_mode_cm-1": "1335i", "enthalpy_over_the_free_reactants_at_298_K_kJ_mol": {"ωB97M-V": 127.7, "PW6B95-D3(BJ)": 128.5, "PBE0-D3(BJ)": 120.8, "r²SCAN-D4": 114.3, "CCSD(T)": 139.5, "range": "25.2 kJ/mol, 20% of their mean size", "signs": "agree"}, "of_which_zero_point_kJ_mol": 0.6, "entropy_at_298_K_J_mol_K": -157.2, "parting": ["Si–H 1.67 Å, order 0.59", "H–O 1.14 Å, order 0.49"], "forming": ["Si–O 1.81 Å, order 0.79", "H–H 1.13 Å, order 0.36"], "other_bonds_between_the_two": ["Si–H 1.85 Å, order 0.18"], "charge_on_the_first_reactants_atoms_e": -0.16, "structure_Å": "O 0.00 0.00 0.00; H -0.07 0.29 0.92; Si -1.38 -0.62 -0.61; H -0.61 -0.73 -2.08; Cl -1.74 -2.64 -0.64; Cl -2.69 -0.11 0.98; O -2.38 0.31 -1.79; H -1.57 -0.21 -2.40; H -3.34 0.16 -1.85"}], "lowest_complexes_found": [{"what": "the reactants' complex", "enthalpy_over_the_free_reactants_at_298_K_kJ_mol": {"ωB97M-V": -28.8, "PW6B95-D3(BJ)": -27.2, "PBE0-D3(BJ)": -29.8, "r²SCAN-D4": -30.7, "range": "3.5 kJ/mol, 12% of their mean size", "signs": "agree"}, "entropy_at_298_K_J_mol_K": -125.3, "parting": ["Si–H 1.47 Å, order 0.96", "H–O 0.97 Å, order 0.98"], "forming": ["Si–O 3.39 Å, order 0.05", "H–H 4.88 Å, order 0.00"], "charge_on_the_first_reactants_atoms_e": -0.1}]}], "rates": {"°C": [100, 200, 300, 400], "log10_rate_constant_cm3_per_molecule_and_s": {"ωB97M-V": [-31.9, -28.2, -25.7, -23.9], "PW6B95-D3(BJ)": [-32.0, -28.3, -25.8, -24.0], "PBE0-D3(BJ)": [-30.9, -27.5, -25.1, -23.4], "r²SCAN-D4": [-30.0, -26.7, -24.5, -22.9], "CCSD(T)": [-33.5, -29.5, -26.8, -24.9], "range": [3.5, 2.8, 2.3, 2.0]}, "ωB97M-V_log10_chance_per_collision": [-22.6, -19.0, -16.6, -14.8], "ωB97M-V_limited_at_300_°C_by": "a saddle", "ωB97M-V_tunnelling_factor_at_the_highest_saddle": [4.2, 2.2, 1.7, 1.4]}, "run_times": ["search over shapes, conformers and spins, with the learned potential OrbMol-v2, 4 runs (2 to 7 atoms): 12 to 29 s each on 4 vCPUs (AMD EPYC, Intel Xeon).", "ωB97X-D3(BJ) relaxations and vibrations, and single points in four functionals, in PySCF, 2 runs (6 to 7 atoms): 122 to 157 s each on 8 vCPUs (AMD EPYC, Intel Xeon).", "ωB97X-D3(BJ) relaxations and vibrations, and single points in four functionals, in PySCF, 2 runs (2 to 3 atoms): 8 to 18 s each on 4 vCPUs (AMD EPYC).", "search for a reaction's path, with the learned potential OrbMol-v2, 2 runs (9 atoms): 179 to 298 s each on 16 vCPUs (AMD EPYC).", "ωB97X-D3(BJ) saddle search and vibrations, and single points in four functionals, in PySCF (9 atoms): 472 s on 8 vCPUs (AMD EPYC).", "ωB97X-D3(BJ) relaxation of a complex, its vibrations, and single points in four functionals, in PySCF (9 atoms): 338 s on 8 vCPUs (Intel Xeon).", "CCSD(T) in a triple-zeta basis, and MP2 in that and a quadruple-zeta one, in PySCF, 3 runs (6 to 9 atoms): 55 to 477 s each on 8 vCPUs (AMD EPYC).", "CCSD(T) in a triple-zeta basis, and MP2 in that and a quadruple-zeta one, in PySCF, 2 runs (2 to 3 atoms): 4 to 5 s each on 4 vCPUs (AMD EPYC)."]}